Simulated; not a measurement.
{"series": "Paramagnetic pairs with Al on a site of Ga in β-Ga₂O₃, at the charge -1", "what_changes": "its partner (a small v is a vacancy)", "about": "These values are gathered from the members' own records, and the series may have further members that aren't given here. A pair of members is compared in the methods that have both. The methods disagree on it if two put it in opposite orders, each by more than any stated margin, and it's otherwise too close to tell if one is within that margin. Signs are counted likewise. A percentage is null where the mean size is within the margin. Agreement between methods doesn't show that they're right.", "quantities": [{"quantity": "the principal hyperfine coupling of ⁶⁹Ga, for the shell and along the axis where it's largest in HSE06, in MHz", "methods_and_checks": ["These are calculated by DFT in VASP, in HSE06, a dielectric-dependent PBE0, r²SCAN and PBEsol, all at HSE06's static structure, with no spin–orbit coupling. Even in the hybrids, a small isotropic part can be off by tens of per cent or more for that reason, as each record's tests on radicals show. Each cell has one k-point. For the same spin density a coupling goes as 1/S. Against measured couplings, HSE06's median error in size was 7% for nuclei other than transition-metal guests' own, which passed our check, and 39% for those, which missed it: d³ and d⁵ ions were too small, and the d⁷ and d⁸ ions of Co, Ni and Cu too large."], "members": [{"member": "Li_Ga, S = 1/2", "note": "on site 1 of Ga's 2 kinds (4 O at a mean 1.84 Å in the crystal) and site 2 of Ga's 2 kinds (6 O at a mean 2.00 Å in the crystal)", "HSE06": -69.6, "DD-PBE0": -69.1, "r²SCAN": -70.9, "PBEsol": -69.0}, {"member": "O_i, S = 1/2", "note": "on site 2 of Ga's 2 kinds (6 O at a mean 2.00 Å in the crystal); never the lowest charge", "HSE06": -84.3, "DD-PBE0": -84.9, "r²SCAN": -80.0, "PBEsol": -68.2}, {"member": "v_Ga, S = 1", "note": "on site 1 of Ga's 2 kinds (4 O at a mean 1.84 Å in the crystal) and site 1 of Ga's 2 kinds (4 O at a mean 1.84 Å in the crystal)", "HSE06": -43.8, "DD-PBE0": -43.4, "r²SCAN": -46.5, "PBEsol": -46.5}], "agreement": {"margin": 1.0, "all methods": {"on_each_member's_sign": {"agree": 3, "disagree": 0}, "on_each_pair's_order": {"agree": 2, "disagree": 0, "too_close_to_tell": 1}}, "DD-PBE0 against HSE06": {"on_each_member's_sign": {"agree": 3, "disagree": 0}, "on_each_pair's_order": {"agree": 3, "disagree": 0}, "mean_difference": 0.1, "mean_absolute_difference_as_percent_of_the_mean_size": 0.8, "mean_absolute_difference_in_changes_between_members_as_percent_of_their_mean_size": 2.7}, "r²SCAN against HSE06": {"on_each_member's_sign": {"agree": 3, "disagree": 0}, "on_each_pair's_order": {"agree": 3, "disagree": 0}, "mean_difference": 0.1, "mean_absolute_difference_as_percent_of_the_mean_size": 4.2, "mean_absolute_difference_in_changes_between_members_as_percent_of_their_mean_size": 17.3}, "PBEsol against HSE06": {"on_each_member's_sign": {"agree": 3, "disagree": 0}, "on_each_pair's_order": {"agree": 2, "disagree": 0, "too_close_to_tell": 1}, "mean_difference": 4.67, "mean_absolute_difference_as_percent_of_the_mean_size": 9.8, "mean_absolute_difference_in_changes_between_members_as_percent_of_their_mean_size": 46.4}}}, {"quantity": "the principal hyperfine coupling of ¹⁷O, for the shell and along the axis where it's largest in HSE06, in MHz", "methods_and_checks": ["These are calculated by DFT in VASP, in HSE06, a dielectric-dependent PBE0, r²SCAN and PBEsol, all at HSE06's static structure, with no spin–orbit coupling. Even in the hybrids, a small isotropic part can be off by tens of per cent or more for that reason, as each record's tests on radicals show. Each cell has one k-point. For the same spin density a coupling goes as 1/S. Against measured couplings, HSE06's median error in size was 7% for nuclei other than transition-metal guests' own, which passed our check, and 39% for those, which missed it: d³ and d⁵ ions were too small, and the d⁷ and d⁸ ions of Co, Ni and Cu too large."], "members": [{"member": "Li_Ga, S = 1/2", "note": "on site 1 of Ga's 2 kinds (4 O at a mean 1.84 Å in the crystal) and site 2 of Ga's 2 kinds (6 O at a mean 2.00 Å in the crystal)", "HSE06": -316.0, "DD-PBE0": -319.0, "r²SCAN": -340.0, "PBEsol": -202.0}, {"member": "O_i, S = 1/2", "note": "on site 2 of Ga's 2 kinds (6 O at a mean 2.00 Å in the crystal); never the lowest charge", "HSE06": -276.0, "DD-PBE0": -278.0, "r²SCAN": -309.0, "PBEsol": -223.0}, {"member": "v_Ga, S = 1", "note": "on site 1 of Ga's 2 kinds (4 O at a mean 1.84 Å in the crystal) and site 1 of Ga's 2 kinds (4 O at a mean 1.84 Å in the crystal)", "HSE06": -159.0, "DD-PBE0": -160.0, "r²SCAN": -181.0, "PBEsol": -121.0}], "agreement": {"margin": 1.0, "all methods": {"on_each_member's_sign": {"agree": 3, "disagree": 0}, "on_each_pair's_order": {"agree": 2, "disagree": 1}}, "DD-PBE0 against HSE06": {"on_each_member's_sign": {"agree": 3, "disagree": 0}, "on_each_pair's_order": {"agree": 3, "disagree": 0}, "mean_difference": -2.0, "mean_absolute_difference_as_percent_of_the_mean_size": 0.8, "mean_absolute_difference_in_changes_between_members_as_percent_of_their_mean_size": 1.3}, "r²SCAN against HSE06": {"on_each_member's_sign": {"agree": 3, "disagree": 0}, "on_each_pair's_order": {"agree": 3, "disagree": 0}, "mean_difference": -26.3, "mean_absolute_difference_as_percent_of_the_mean_size": 10.5, "mean_absolute_difference_in_changes_between_members_as_percent_of_their_mean_size": 7.0}, "PBEsol against HSE06": {"on_each_member's_sign": {"agree": 3, "disagree": 0}, "on_each_pair's_order": {"agree": 2, "disagree": 1}, "mean_difference": 68.3, "mean_absolute_difference_as_percent_of_the_mean_size": 27.3, "mean_absolute_difference_in_changes_between_members_as_percent_of_their_mean_size": 48.4}}}]}